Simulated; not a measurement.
{"formula": "FrK2PdF5", "space_group": "P4/mbm", "property": "effective masses", "method": {"name": "r²SCAN without spin–orbit coupling or phonons, as the bare bands' conductivity masses, averaged over each edge's carriers at 300 K", "program": "The DFT code and BoltzTraP2 26.3.1"}, "notes": ["A carrier's mass is the harmonic mean over directions.", "The distance to the next band is the least at one k-point, among the states within 0.1 eV of the edge.", "Spin–orbit coupling on its heavy atoms can change the masses markedly.", "Values are capped at 50 mₑ. A heavier mass is only rough, and the interpolation's noise can make it far too light.", "The remaining notes are on the crystal's structure and ground state.", "Nearly all the compounds of Fr from which the hull is built are copies of like elements' compounds, so a missing competing phase is likelier than usual.", "In our tests on compounds of Rh, Ir, Pd, Pt or Au with oxygen or a halogen, the gap in r²SCAN was typically 30 to 50% narrower than HSE06's, which may itself be too wide.", "With spin–orbit coupling a gap in r²SCAN is usually too narrow, so it needn't be nearer the real one than the gap without."], "caution": "Some of these results are doubtful; see the notes after them.", "structure": {"cell": {"a": 7.39, "c": 6.225}, "sites": [["Fr", "2a", 0, 0, 0], ["K", "4h", 0.1765, 0.6765, 0.5], ["Pd", "2d", 0, 0.5, 0], ["F", "2b", 0, 0, 0.5], ["F", "8k", 0.3703, 0.8703, 0.2286]], "relaxed_in": "r²SCAN", "starting_structure": "a guess, made by putting other elements into another crystal's structure, with its cell estimated from like compounds, by learned potentials and a fit to DFT's volumes"}, "values": {"electron_mass_mₑ": 20, "electron_masses_by_direction_mₑ": {"in the ab plane": "over 50", "along c": 6.9}, "electron_density_of_states_mass_mₑ": 27, "effective_density_of_conduction_states_at_300_K_per_cm3": 3.6e+21, "conduction_bottom_at": "R", "distance_to_the_next_conduction_band_eV": 0.0, "hole_mass_mₑ": "over 50", "hole_masses_by_direction_mₑ": {"in the ab plane": "over 50", "along c": "over 50"}, "hole_density_of_states_mass_mₑ": "over 50", "valence_top_at": "Z", "distance_to_the_next_valence_band_eV": 0.0}, "ground_state": {"method": "r²SCAN", "program": "dft", "energy_above_hull_meV_per_atom": 0, "magnetic_order": "none"}, "notes_on_the_results": {"notes": ["The conduction band comes within 0.02 eV of its bottom at A too.", "Electrons, whose edge lies at R: 1100 mₑ in the ab plane and 6.86 along c, with a harmonic mean of 20.3. Their band comes within 0.02 eV of that edge at A, where the gap counts as direct. Their density-of-states mass, with all bands and valleys, is 27.2 mₑ. Two bands meet at the edge, to within 5 meV.", "The valence band comes within 0.02 eV of its top at A too.", "Holes, whose edge lies at Z: 94 mₑ in the ab plane and 55 along c, with a harmonic mean of 76. Their band comes within 0.02 eV of that edge at A, where the gap counts as direct. Their density-of-states mass, with all bands and valleys, is 51 mₑ. Two bands meet at the edge, to within 5 meV.", "A check of the slopes at some points suggests that the interpolation makes the holes about 11% too heavy."], "on_the_method": {"known_error": "We have no test on bands as narrow as its electrons' and holes', whose masses depend strongly on the functional, and whose real carriers often hop as small polarons."}}, "run_times": {"this_property": ["r²SCAN single point with band energies, 2 runs (18 atoms, 36 k-points): 15 s (bands at 1 k-point) and 22 s (bands at 26 k-points) on 4 vCPUs (Intel Xeon).", "r²SCAN single point with band energies, 3 runs (18 atoms, 36 k-points): from 29 s (bands at 123 k-points) to 58 s (bands at 320 k-points) on 16 vCPUs (Intel Xeon), summing to 2.3 min.", "BoltzTraP2, band interpolation and Boltzmann transport (18 atoms, 12 bands, 121 irreducible k-points): 5 s on 4 vCPUs (AMD EPYC).", "Together these used 40 vCPU-minutes."]}}